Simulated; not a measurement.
{"series": "Clusters of 6 atoms on bare CoSi₂(111), ending in a Si–Co–Si trilayer", "what_changes": "the metal", "about": "These values are gathered from the members' own records, and the series may have further members that aren't given here. A pair of members is compared in the methods that have both. The methods disagree on it if two put it in opposite orders, each by more than any stated margin, and it's otherwise too close to tell if one is within that margin. Signs are counted likewise. A percentage is null where the mean size is within the margin. Agreement between methods doesn't show that they're right.", "quantities": [{"quantity": "heaped less flat, for the whole cluster (positive if flat is lower), in eV", "methods_and_checks": ["Slab DFT in our DFT code, on the lowest flat and heaped clusters that a search with learned potentials and DFT found. Each semilocal method relaxed those, and any hybrid's or VASP's values are single points. A positive binding is a gain. One that breaks or much stretches a bond of the slab counts as reacted, and is used only where no other was found, or where most clusters react. A cluster is heaped if an atom sits on top of others, or stands over 1.2 Å above one and clearly further from the slab, so an upright one counts. Any other is called flat, and can be tilted, puckered or even three-dimensional. Either may be a saddle. This method missed our own marks against measurements. In r²SCAN+rVV10, dimers' binding on metals had a median error of 47% (0.09 eV; always guessing the measured median gives 34%), too strong in 6 of 14, with the right sign in 10 of 11 changes over 0.1 eV. Lone atoms' binding, nearly all on metals, had a median error of 26% (0.53 eV; always guessing the measured median gives 15%), too strong in 21 of 26, with the right sign in 48 of 62 changes over 0.1 eV. Whether the flat cluster of six is the lower gave the observed wetting in 50 of 59 pairs, and wrongly said 'wets' in 9 and 'does not wet' in 0, while guessing that metals alone are wetted gets 50. No nitride, silica or passivated face was among these. The search can miss a form's lowest cluster, and the slab, its mesh or a sheet's cell can be too small. A search of twice the effort from another seed, on 25 random pairs whose surface mostly stays intact, ended over 0.1 eV lower for 8 of 129 structures and as much higher for 1 (by at most 1.2 eV, or 11% of that one's binding against free atoms). It found 6 forms that the first hadn't, and missed 3. With a denser mesh (and a metal one layer thicker) or a wider sheet, the binding per atom of 12 clusters of four against free atoms moved by at most 0.09 eV (2%). Heaped less flat moved by at most 0.11 eV (10% of its mean size), but for one case whose new search missed the lowest heap, by 2.0 eV."], "members": [{"member": "Ag", "r²SCAN+rVV10": 0.48, "RPBE": 0.25}, {"member": "Al", "note": "Its own record lists doubts.", "r²SCAN+rVV10": 0.87, "RPBE": 0.89}, {"member": "Au", "note": "Its own record lists doubts.", "r²SCAN+rVV10": 0.42, "RPBE": 0.07}, {"member": "Bi", "note": "Its own record lists doubts.", "r²SCAN+rVV10": 1.83, "RPBE": 1.58}, {"member": "Co", "note": "Its flat form's atoms differ in height by 1.0 Å, so that form isn't a level layer. Its own record lists doubts.", "r²SCAN+rVV10": 1.88}, {"member": "Cu", "note": "Its own record lists doubts.", "r²SCAN+rVV10": 1.19, "RPBE": 0.63}, {"member": "Fe", "note": "Its flat form's atoms differ in height by 1.1 Å, so that form isn't a level layer.", "r²SCAN+rVV10": 0.9, "RPBE": 0.87}, {"member": "Mg", "note": "Its own record lists doubts.", "r²SCAN+rVV10": 0.7, "RPBE": 0.11}, {"member": "Mn", "note": "Its flat form's atoms differ in height by 1.0 Å, so that form isn't a level layer. Its own record lists doubts.", "r²SCAN+rVV10": 0.69, "RPBE": 0.49}, {"member": "Mo", "note": "Its flat form's atoms differ in height by 1.1 Å, so that form isn't a level layer. Its own record lists doubts.", "r²SCAN+rVV10": 0.08, "RPBE": -0.21}, {"member": "Nb", "note": "Its flat form's atoms differ in height by 1.0 Å, so that form isn't a level layer. Its own record lists doubts.", "r²SCAN+rVV10": -0.01, "RPBE": -0.23}, {"member": "Ni", "note": "Its flat form's atoms differ in height by 1.4 Å, so that form isn't a level layer. A reacted structure lies 0.5 eV lower in r²SCAN+rVV10. Its own record lists doubts.", "r²SCAN+rVV10": 2.13, "RPBE": 1.83}, {"member": "Pd", "note": "Its flat form's atoms differ in height by 0.9 Å, so that form isn't a level layer. Its own record lists doubts.", "r²SCAN+rVV10": 0.85}, {"member": "Ru", "note": "Its flat form's atoms differ in height by 1.2 Å, so that form isn't a level layer. Its own record lists doubts.", "r²SCAN+rVV10": 1.35}, {"member": "Sn", "note": "Its own record lists doubts.", "r²SCAN+rVV10": 0.83, "RPBE": 0.93}, {"member": "W", "note": "Its flat form's atoms differ in height by 1.0 Å, so that form isn't a level layer. A reacted structure lies 0.7 eV lower in r²SCAN+rVV10. Its own record lists doubts.", "r²SCAN+rVV10": -0.08, "RPBE": -0.36}], "agreement": {"margin": 0.05, "RPBE against r²SCAN+rVV10": {"on_each_member's_sign": {"agree": 11, "disagree": 1, "too_close_to_tell": 1}, "on_each_pair's_order": {"agree": 68, "disagree": 5, "too_close_to_tell": 5}, "mean_difference": -0.245, "mean_absolute_difference_as_percent_of_the_mean_size": 33.5, "mean_absolute_difference_in_changes_between_members_as_percent_of_their_mean_size": 30.1}}}, {"quantity": "binding per atom, against lone adatoms, in eV", "methods_and_checks": ["Slab DFT in our DFT code, on the lowest flat and heaped clusters that a search with learned potentials and DFT found. Each semilocal method relaxed those, and any hybrid's or VASP's values are single points. A positive binding is a gain. One that breaks or much stretches a bond of the slab counts as reacted, and is used only where no other was found, or where most clusters react. A cluster is heaped if an atom sits on top of others, or stands over 1.2 Å above one and clearly further from the slab, so an upright one counts. Any other is called flat, and can be tilted, puckered or even three-dimensional. Either may be a saddle. This method missed our own marks against measurements. In r²SCAN+rVV10, dimers' binding on metals had a median error of 47% (0.09 eV; always guessing the measured median gives 34%), too strong in 6 of 14, with the right sign in 10 of 11 changes over 0.1 eV. Lone atoms' binding, nearly all on metals, had a median error of 26% (0.53 eV; always guessing the measured median gives 15%), too strong in 21 of 26, with the right sign in 48 of 62 changes over 0.1 eV. Whether the flat cluster of six is the lower gave the observed wetting in 50 of 59 pairs, and wrongly said 'wets' in 9 and 'does not wet' in 0, while guessing that metals alone are wetted gets 50. No nitride, silica or passivated face was among these. The search can miss a form's lowest cluster, and the slab, its mesh or a sheet's cell can be too small. A search of twice the effort from another seed, on 25 random pairs whose surface mostly stays intact, ended over 0.1 eV lower for 8 of 129 structures and as much higher for 1 (by at most 1.2 eV, or 11% of that one's binding against free atoms). It found 6 forms that the first hadn't, and missed 3. With a denser mesh (and a metal one layer thicker) or a wider sheet, the binding per atom of 12 clusters of four against free atoms moved by at most 0.09 eV (2%). Heaped less flat moved by at most 0.11 eV (10% of its mean size), but for one case whose new search missed the lowest heap, by 2.0 eV."], "members": [{"member": "Ag", "r²SCAN+rVV10": -0.3, "RPBE": -0.31}, {"member": "Al", "note": "Its own record lists doubts.", "r²SCAN+rVV10": -0.66, "RPBE": -0.43}, {"member": "Au", "note": "Its own record lists doubts.", "r²SCAN+rVV10": -0.34, "RPBE": -0.29}, {"member": "Bi", "note": "Its own record lists doubts.", "r²SCAN+rVV10": -0.31, "RPBE": -0.3}, {"member": "Co", "note": "Its flat form's atoms differ in height by 1.0 Å, so that form isn't a level layer. Its own record lists doubts.", "r²SCAN+rVV10": -0.72}, {"member": "Cu", "note": "Its own record lists doubts.", "r²SCAN+rVV10": -0.58, "RPBE": -0.52}, {"member": "Fe", "note": "Its flat form's atoms differ in height by 1.1 Å, so that form isn't a level layer.", "r²SCAN+rVV10": -0.86, "RPBE": -0.69}, {"member": "In", "note": "Its own record lists doubts.", "r²SCAN+rVV10": -0.38, "RPBE": -0.4}, {"member": "Mg", "note": "Its own record lists doubts.", "r²SCAN+rVV10": -0.82, "RPBE": -0.72}, {"member": "Mn", "note": "Its flat form's atoms differ in height by 1.0 Å, so that form isn't a level layer. Its own record lists doubts.", "r²SCAN+rVV10": -0.83, "RPBE": -0.75}, {"member": "Mo", "note": "Its flat form's atoms differ in height by 1.1 Å, so that form isn't a level layer. Its own record lists doubts.", "r²SCAN+rVV10": -0.93, "RPBE": -0.68}, {"member": "Nb", "note": "Its flat form's atoms differ in height by 1.0 Å, so that form isn't a level layer. Its own record lists doubts.", "r²SCAN+rVV10": -1.09, "RPBE": -0.84}, {"member": "Ni", "note": "Its flat form's atoms differ in height by 1.4 Å, so that form isn't a level layer. A reacted structure lies 0.5 eV lower in r²SCAN+rVV10. Its own record lists doubts.", "r²SCAN+rVV10": -0.74, "RPBE": -0.67}, {"member": "Pd", "note": "Its flat form's atoms differ in height by 0.9 Å, so that form isn't a level layer. Its own record lists doubts.", "r²SCAN+rVV10": -0.47}, {"member": "Ru", "note": "Its flat form's atoms differ in height by 1.2 Å, so that form isn't a level layer. Its own record lists doubts.", "r²SCAN+rVV10": -0.67}, {"member": "Sb", "note": "Its own record lists doubts.", "r²SCAN+rVV10": -0.59, "RPBE": -0.55}, {"member": "Sn", "note": "Its own record lists doubts.", "r²SCAN+rVV10": -0.52, "RPBE": -0.53}, {"member": "Ta", "note": "Its own record lists doubts.", "r²SCAN+rVV10": -0.91, "RPBE": -0.7}, {"member": "Ti", "note": "Its flat form's atoms differ in height by 1.0 Å, so that form isn't a level layer. A reacted structure lies 0.4 eV lower in r²SCAN+rVV10. Its own record lists doubts.", "r²SCAN+rVV10": -1.26, "RPBE": -1.07}, {"member": "W", "note": "Its flat form's atoms differ in height by 1.0 Å, so that form isn't a level layer. A reacted structure lies 0.7 eV lower in r²SCAN+rVV10. Its own record lists doubts.", "r²SCAN+rVV10": -0.89, "RPBE": -0.6}], "agreement": {"margin": 0.04, "RPBE against r²SCAN+rVV10": {"on_each_member's_sign": {"agree": 17, "disagree": 0}, "on_each_pair's_order": {"agree": 106, "disagree": 8, "too_close_to_tell": 22}, "mean_difference": 0.115, "mean_absolute_difference_as_percent_of_the_mean_size": 17.0, "mean_absolute_difference_in_changes_between_members_as_percent_of_their_mean_size": 37.3}}}, {"quantity": "energy per atom over the bulk metal, in eV", "methods_and_checks": ["Slab DFT in our DFT code, on the lowest flat and heaped clusters that a search with learned potentials and DFT found. Each semilocal method relaxed those, and any hybrid's or VASP's values are single points. A positive binding is a gain. One that breaks or much stretches a bond of the slab counts as reacted, and is used only where no other was found, or where most clusters react. A cluster is heaped if an atom sits on top of others, or stands over 1.2 Å above one and clearly further from the slab, so an upright one counts. Any other is called flat, and can be tilted, puckered or even three-dimensional. Either may be a saddle. This method missed our own marks against measurements. In r²SCAN+rVV10, dimers' binding on metals had a median error of 47% (0.09 eV; always guessing the measured median gives 34%), too strong in 6 of 14, with the right sign in 10 of 11 changes over 0.1 eV. Lone atoms' binding, nearly all on metals, had a median error of 26% (0.53 eV; always guessing the measured median gives 15%), too strong in 21 of 26, with the right sign in 48 of 62 changes over 0.1 eV. Whether the flat cluster of six is the lower gave the observed wetting in 50 of 59 pairs, and wrongly said 'wets' in 9 and 'does not wet' in 0, while guessing that metals alone are wetted gets 50. No nitride, silica or passivated face was among these. The search can miss a form's lowest cluster, and the slab, its mesh or a sheet's cell can be too small. A search of twice the effort from another seed, on 25 random pairs whose surface mostly stays intact, ended over 0.1 eV lower for 8 of 129 structures and as much higher for 1 (by at most 1.2 eV, or 11% of that one's binding against free atoms). It found 6 forms that the first hadn't, and missed 3. With a denser mesh (and a metal one layer thicker) or a wider sheet, the binding per atom of 12 clusters of four against free atoms moved by at most 0.09 eV (2%). Heaped less flat moved by at most 0.11 eV (10% of its mean size), but for one case whose new search missed the lowest heap, by 2.0 eV."], "members": [{"member": "Ag", "r²SCAN+rVV10": 0.03, "RPBE": -0.05}, {"member": "Al", "note": "Its own record lists doubts.", "r²SCAN+rVV10": -0.37, "RPBE": -0.23}, {"member": "Au", "note": "Its own record lists doubts.", "r²SCAN+rVV10": -0.01, "RPBE": -0.17}, {"member": "Co", "note": "Its flat form's atoms differ in height by 1.0 Å, so that form isn't a level layer. Its own record lists doubts.", "r²SCAN+rVV10": 0.09}, {"member": "Cu", "note": "Its own record lists doubts.", "r²SCAN+rVV10": -0.06, "RPBE": -0.09}, {"member": "Fe", "note": "Its flat form's atoms differ in height by 1.1 Å, so that form isn't a level layer.", "r²SCAN+rVV10": 0.19, "RPBE": 0.13}, {"member": "Mg", "note": "Its own record lists doubts.", "r²SCAN+rVV10": -0.58, "RPBE": -0.26}, {"member": "Mo", "note": "Its flat form's atoms differ in height by 1.1 Å, so that form isn't a level layer. Its own record lists doubts.", "r²SCAN+rVV10": 0.91, "RPBE": 0.84}, {"member": "Nb", "note": "Its flat form's atoms differ in height by 1.0 Å, so that form isn't a level layer. Its own record lists doubts.", "r²SCAN+rVV10": 0.31, "RPBE": 0.39}, {"member": "Ni", "note": "Its flat form's atoms differ in height by 1.4 Å, so that form isn't a level layer. A reacted structure lies 0.5 eV lower in r²SCAN+rVV10. Its own record lists doubts.", "r²SCAN+rVV10": -0.16, "RPBE": -0.22}, {"member": "Pd", "note": "Its flat form's atoms differ in height by 0.9 Å, so that form isn't a level layer. Its own record lists doubts.", "r²SCAN+rVV10": -0.52}, {"member": "Ru", "note": "Its flat form's atoms differ in height by 1.2 Å, so that form isn't a level layer. Its own record lists doubts.", "r²SCAN+rVV10": 0.4}, {"member": "Ta", "note": "Its own record lists doubts.", "r²SCAN+rVV10": 0.56, "RPBE": 0.67}, {"member": "Ti", "note": "Its flat form's atoms differ in height by 1.0 Å, so that form isn't a level layer. A reacted structure lies 0.4 eV lower in r²SCAN+rVV10. Its own record lists doubts.", "r²SCAN+rVV10": -0.34, "RPBE": -0.12}, {"member": "W", "note": "Its flat form's atoms differ in height by 1.0 Å, so that form isn't a level layer. A reacted structure lies 0.7 eV lower in r²SCAN+rVV10. Its own record lists doubts.", "r²SCAN+rVV10": 1.51, "RPBE": 1.39}], "agreement": {"margin": 0.04, "RPBE against r²SCAN+rVV10": {"on_each_member's_sign": {"agree": 10, "disagree": 0, "too_close_to_tell": 2}, "on_each_pair's_order": {"agree": 56, "disagree": 3, "too_close_to_tell": 7}, "mean_difference": 0.0242, "mean_absolute_difference_as_percent_of_the_mean_size": 28.8, "mean_absolute_difference_in_changes_between_members_as_percent_of_their_mean_size": 25.6}}}]}